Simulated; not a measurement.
{"subject": "Segregation of H to the Σ9 (221)[1-10] symmetric tilt boundary of Rh (fcc)", "series": ["Guests at the Σ9 (221)[1-10] symmetric tilt boundary of Rh (fcc), in which the guest changes", "H at the grain boundaries of Rh (fcc), in which the boundary changes", "H at the Σ9 (221)[1-10] symmetric tilt boundary of fcc metals, in which the host changes"], "method": "Plane-wave PAW r²SCAN, at a cutoff of 510 eV, with no spin–orbit coupling, zero-point energy or entropy. The periodic cell has 152 sites and one guest for every 0.87 nm² of the boundary, 9.7 Å from its images. Its size is fixed, and its second boundary, whose atoms are held, is 12.3 Å away. The learned potential PET-MAD proposed forms at the boundary from 56 starts. r²SCAN relaxed 7 of those forms, mostly the likeliest to be lowest. The perfect crystal, in a cell of 108 sites, was searched likewise. The starts had the guest both on sites and in holes, and an atom that it replaces goes to the perfect crystal. A guest beside a vacancy wasn't tried, and a large one may lie lower there. Relaxations ran to 0.015 eV/Å, looser than the program's default, on 4 k-points with a Gaussian smearing of 0.25 eV. Each energy is a single point on 28 k-points, at a smearing of 0.15 eV, with a search for lower electronic states, extrapolated to no smearing. In those the program solves a few k-points and interpolates to the rest, which isn't its default, and the search's trials take a coarser mesh. The other cells' meshes are about as dense. The other methods are such single points on r²SCAN's lowest structures, scaled to their own volume of Rh: PBEsol (480 eV, lengths × 0.9943) and RPBE (480 eV, lengths × 1.0142). Neighbours are an element's atoms up to 1.25 times as far as its nearest. A segregation energy is a form's energy less that of the guest's lowest form in the perfect crystal, so a negative one means that the boundary binds it. Whether the guest would dissolve or precipitate isn't tested.", "known_errors": "In our tests on 14 cases in metals, twice the area moved the lowest segregation energy by 0.04 eV on average (6% of the mean size, and at most 0.20 eV), and the change in the work of separation by 0.05 eV on average (5% of the mean size, and at most 0.39 eV). Harder searches on other potentials found a form over 0.05 eV lower, in the bulk or at the boundary, in none of 40 random cases, and on the faces in 1 of 40.", "lab_check": "This sort missed its lab check, of segregation energies in metals. Differences between guests' enthalpies in one metal were off by 0.43 eV, or 139% of their measured size. The median of three of our higher-energy boundaries stood for a polycrystal. Ours is the lowest site's energy at 0 K, while a measurement is made hot, and averages over many sites.", "clean_boundary": {"method": "r²SCAN", "crystal": "fcc", "sigma": 9, "disorientation_deg": 38.94, "energy_J_m2": 1.179, "excess_volume_A": 0.27, "work_of_separation_J_m2": 3.84, "roomiest_hole_radius_A": 2.08, "roomiest_hole_radius_in_the_bulk_A": 1.9, "repeat_in_coincidence_cells": 1, "found_by": "A search of 1,850 trials on interatomic potentials, ranked by the learned PET-MAD, varied the grains' slide, the boundary's number of atoms and its repeat, at the crystal's composition. r²SCAN relaxed the lowest candidates, and this is the lowest of those that ended soundly, or the simplest that ties with it."}, "in_the_perfect_crystal": [{"form": "interstitial", "r²SCAN": {"nearest_site_of_the_clean_cell_A": 1.9, "guest_to_neighbours_A": {"Rh": [1.94, 1.94, 1.94, 1.94, 1.94, 1.94]}, "guest_Voronoi_volume_A3": 7.3, "largest_move_of_the_host_A": 0.04, "guest_Bader_charge_e": -0.1}}, {"form": "interstitial", "r²SCAN": {"nearest_site_of_the_clean_cell_A": 1.64, "guest_to_neighbours_A": {"Rh": [1.74, 1.74, 1.74, 1.74]}, "guest_Voronoi_volume_A3": 8.3, "largest_move_of_the_host_A": 0.1, "guest_Bader_charge_e": -0.18, "above_the_lowest_eV": 0.24}}], "at_the_boundary": [{"form": "interstitial, 0.8 Å from the plane", "such_places_per_nm2": 9.23, "r²SCAN": {"nearest_site_of_the_clean_cell_A": 1.88, "guest_to_neighbours_A": {"Rh": [1.86, 1.89, 1.95, 2.17, 2.17]}, "guest_Voronoi_volume_A3": 10.1, "largest_move_of_the_host_A": 0.04, "guest_Bader_charge_e": -0.09, "segregation_energy_eV": -0.34}}, {"form": "interstitial, 1.0 Å from the plane", "such_places_per_nm2": 9.23, "r²SCAN": {"nearest_site_of_the_clean_cell_A": 1.79, "guest_to_neighbours_A": {"Rh": [1.84, 1.84, 1.85, 2.13]}, "guest_Voronoi_volume_A3": 9.6, "largest_move_of_the_host_A": 0.05, "guest_Bader_charge_e": -0.12, "segregation_energy_eV": -0.28}}, {"form": "interstitial, 0.6 Å from the plane", "such_places_per_nm2": 9.23, "r²SCAN": {"nearest_site_of_the_clean_cell_A": 1.79, "guest_to_neighbours_A": {"Rh": [1.81, 1.88, 1.89, 2.25, 2.26]}, "guest_Voronoi_volume_A3": 9.6, "largest_move_of_the_host_A": 0.03, "guest_Bader_charge_e": -0.11, "segregation_energy_eV": -0.25}}, {"form": "interstitial, 2.9 Å from the plane", "such_places_per_nm2": 9.23, "r²SCAN": {"nearest_site_of_the_clean_cell_A": 1.87, "guest_to_neighbours_A": {"Rh": [1.92, 1.92, 1.92, 1.93, 1.98, 1.98]}, "guest_Voronoi_volume_A3": 7.3, "largest_move_of_the_host_A": 0.05, "guest_Bader_charge_e": -0.11, "segregation_energy_eV": -0.04}}, {"form": "in place of Rh, 1.0 Å from the plane", "such_places_per_nm2": 9.23, "r²SCAN": {"site_without_the_guest": {"neighbours": "10 Rh at a mean 2.63 Å", "Voronoi_volume_A3": 14.1}, "guest_off_that_site_A": 1.17, "guest_to_neighbours_A": {"Rh": [1.77, 1.87, 1.87]}, "guest_Voronoi_volume_A3": 11.7, "largest_move_of_the_host_A": 0.47, "guest_Bader_charge_e": -0.13, "segregation_energy_eV": 0.97}}], "lowest_form": {"segregation_energy_eV": {"r²SCAN": -0.34, "PBEsol": -0.34, "RPBE": -0.27}, "agreement": "The methods agree on the sign. In r²SCAN, PBEsol and RPBE the boundary binds the guest. They span 0.07 eV, or 21% of the largest."}, "cohesion": {"method": "The cell is parted at the weakest cut that was found for the clean boundary (others may be as weak) by 13 Å of vacuum, with a dipole correction, and relaxed. The change in the work of separation is the guest's energy on the faces less that in its lowest form at the boundary (Rice and Wang's measure), so a positive one strengthens it and a negative one embrittles it. This is ideal brittle parting, with no plasticity, and it matters only as far as the guest gathers there. r²SCAN relaxed 6 of the potential's forms on the faces.", "lab_check": "This sort passed its lab check, of the sign of a guest's effect on cohesion in metals. Most of those measurements are loose, and the size of the change is unchecked.", "doubts": ["Some of these results are doubtful; see the notes after them."], "with_the_guest_in_its_lowest_form_on_or_just_under_either_face": {"form": "added, 0.8 Å beyond the outermost plane of a face", "r²SCAN": {"guest_to_neighbours_A": {"Rh": [1.83, 1.84, 1.89]}, "largest_move_of_the_host_A": 0.05, "guest_Bader_charge_e": -0.21, "change_in_work_function_eV": 0.06, "segregation_energy_eV": -0.88}, "change_in_work_of_separation_eV_per_guest": {"r²SCAN": -0.54, "PBEsol": -0.49, "RPBE": -0.5}, "at_this_coverage": {"r²SCAN": {"J_m2": -0.1, "percent_of_the_clean_work": -2.6}}, "agreement": "The methods agree on the sign. In r²SCAN, PBEsol and RPBE it lowers the work of separation of the boundary. They span 0.05 eV, or 9% of the largest."}, "with_the_guest_left_where_that_cut_finds_it": "the same form", "notes_on_the_results": {"doubts": ["In r²SCAN, on the faces, the cell without the guest is magnetic, which may be an artefact."]}}, "structure": {"about": "The lowest form at the boundary, relaxed in r²SCAN, in Å, from the guest outwards. The boundary is normal to z.", "cell": [[5.375, 8.062, 0.0], [-5.375, 8.062, 0.0], [0.0, 0.0, 24.61]], "atoms": "H 0.00 0.00 0.00; Rh 0.00 1.64 0.88; Rh 0.00 -0.02 -1.89; Rh 0.00 -1.94 -0.24; Rh -1.36 -0.55 1.60; Rh 1.36 -0.55 1.60; Rh -1.36 2.15 -1.35; Rh 1.36 2.15 -1.35; Rh 2.69 1.65 0.89; Rh -2.69 -0.03 -1.88; Rh -2.69 1.65 0.89; Rh 2.69 -0.03 -1.88; Rh -2.69 -1.92 -0.24; Rh 2.69 -1.92 -0.24; Rh 0.00 0.80 3.47; Rh 0.00 -2.80 2.24; Rh -1.34 -2.36 -2.48; Rh 1.35 -2.36 -2.48; Rh -1.34 3.98 0.33; Rh 1.34 3.98 0.33; Rh -1.34 1.26 -3.80; Rh 1.35 1.26 -3.80; Rh -1.34 -4.08 0.33; Rh 1.35 -4.08 0.33; Rh -1.34 3.02 2.83; Rh 1.34 3.02 2.83; Rh -4.03 -0.54 1.58; Rh 4.04 -0.54 1.58; Rh -2.69 0.80 3.46; Rh 2.69 0.80 3.46; Rh -2.69 -2.79 2.23; Rh 2.69 -2.79 2.23; Rh 0.00 -0.99 -4.40; Rh -1.34 -1.44 4.13; Rh 1.35 -1.44 4.13; Rh 0.00 3.51 -3.16; Rh -2.68 -0.99 -4.40; Rh 2.69 -0.99 -4.40; Rh -2.69 3.52 -3.16; Rh 2.69 3.51 -3.16; Rh 0.00 -4.55 -3.15; Rh -4.03 1.26 -3.80; Rh 4.04 1.26 -3.80; Rh 0.00 5.27 2.23; Rh -1.34 -5.04 2.83; Rh 1.35 -5.04 2.83; Rh -1.34 2.15 5.37; Rh 1.35 2.15 5.37; Rh -4.03 -1.44 4.12; Rh 4.03 -1.44 4.12; Rh 0.00 -0.07 6.01; Rh 0.00 -3.70 4.74; Rh -1.34 -3.21 -5.04; Rh 1.35 -3.21 -5.04; Rh 0.00 6.14 -0.24; Rh -1.34 -5.93 -1.34; Rh 1.34 -5.93 -1.34; Rh 0.00 2.61 -5.69; Rh -1.34 5.70 -2.48; Rh 1.35 5.70 -2.48; Rh 0.00 4.36 4.74; Rh -1.34 0.35 -6.31; Rh 1.35 0.35 -6.31; Rh 0.00 -6.42 0.89; Rh -2.68 -0.07 6.01; Rh 2.69 -0.07 6.01; Rh -2.69 -3.70 4.74; Rh 2.69 -3.70 4.74; Rh -2.69 2.61 -5.69; Rh 2.69 2.61 -5.69; Rh -1.34 4.85 -5.04; Rh 1.35 4.85 -5.04; Rh -1.34 -2.33 6.62; Rh 1.35 -2.33 6.62; Rh 0.00 -1.87 -6.95; Rh -4.03 0.35 -6.31; Rh 4.03 0.35 -6.31; Rh -2.68 -1.87 -6.94; Rh 2.69 -1.87 -6.94; Rh 0.00 -5.45 -5.69; Rh 0.00 -7.26 3.46; Rh 0.00 3.49 7.28; Rh -1.34 -5.92 5.37; Rh 1.35 -5.92 5.37; Rh -1.34 1.27 7.91; Rh 1.35 1.27 7.91; Rh 0.00 8.03 -1.88; Rh 0.00 7.07 -4.40; Rh 0.00 1.71 -8.19; Rh -2.69 3.49 7.28; Rh 2.69 3.49 7.28; Rh 0.00 -0.98 8.51; Rh 0.00 -4.57 7.28; Rh -1.34 3.97 -7.57; Rh 1.35 3.97 -7.57; Rh -1.34 -4.09 -7.57; Rh 1.35 -4.09 -7.57; Rh -2.69 1.71 -8.19; Rh 2.69 1.71 -8.19; Rh -1.34 5.73 6.62; Rh 1.34 5.73 6.62; Rh -1.34 -0.53 -8.85; Rh 1.35 -0.53 -8.85; Rh -4.03 1.27 7.91; Rh 4.03 1.27 7.91; Rh -2.69 -0.98 8.51; Rh 2.69 -0.98 8.51; Rh 0.00 6.19 -6.94; Rh -4.03 -0.53 -8.84; Rh 4.03 -0.53 -8.84; Rh -1.34 -3.23 9.16; Rh 1.35 -3.23 9.16; Rh 0.00 -2.76 -9.48; Rh 0.00 7.99 6.00; Rh 0.00 2.65 9.84; Rh -2.68 -2.76 -9.48; Rh 2.69 -2.76 -9.48; Rh 0.00 -6.35 -8.19; Rh -1.34 4.83 9.16; Rh 1.35 4.83 9.16; Rh -1.34 0.32 10.42; Rh 1.35 0.32 10.42; Rh -2.68 2.65 9.84; Rh 2.69 2.65 9.84; Rh -1.34 3.06 -10.08; Rh 1.35 3.06 -10.08; Rh 0.00 0.81 -10.73; Rh 0.00 5.31 -9.48; Rh 0.00 7.08 8.51; Rh -2.69 0.81 -10.73; Rh 2.69 0.81 -10.73; Rh 0.00 -1.85 10.98; Rh -4.03 0.32 10.42; Rh 4.03 0.32 10.42; Rh 0.00 -5.41 9.84; Rh -1.34 -5.00 -10.08; Rh 1.35 -5.00 -10.08; Rh -2.68 -1.85 10.98; Rh 2.69 -1.84 10.98; Rh -1.34 -1.38 -11.40; Rh 1.35 -1.38 -11.40; Rh -4.03 -1.38 -11.40; Rh 4.03 -1.38 -11.40; Rh -1.34 2.19 12.07; Rh 1.35 2.19 12.07; Rh 0.00 -3.72 -11.99; Rh 0.00 6.22 10.98; Rh 0.00 4.35 -11.99; Rh -2.68 -3.72 -11.99; Rh 2.69 -3.72 -11.99; Rh 0.00 -7.26 -10.73; Rh -1.34 -5.88 12.07; Rh 1.35 -5.88 12.07"}, "run_times": ["relaxations with the learned potential PET-MAD, which propose the guest's sites, 4 runs (108 to 152 atoms): 84 to 287 s each on 16 vCPUs (AMD EPYC, Intel Xeon).", "r²SCAN relaxation, 4 runs (108 to 109 atoms): 135 to 240 s each on 8 vCPUs (AMD EPYC).", "r²SCAN single point, with a search for lower electronic states, in the DFT code, 5 runs (108 to 153 atoms): 35 to 82 s each on one H200.", "r²SCAN single point, with a search for lower electronic states, in the DFT code (109 atoms): 37 s on one H100.", "PBEsol stresses of the perfect crystal, for its lattice, in the DFT code (1 atoms): 6 s on 16 vCPUs (AMD EPYC).", "PBEsol single point, with a search for lower electronic states, in the DFT code, 2 runs (108 to 109 atoms): 25 to 26 s each on one H100.", "RPBE stresses of the perfect crystal, for its lattice, in the DFT code (1 atoms): 5 s on 16 vCPUs (AMD EPYC).", "RPBE single point, with a search for lower electronic states, in the DFT code, 6 runs (108 to 153 atoms): 22 to 40 s each on one H200.", "r²SCAN relaxation, 10 runs (152 to 153 atoms): 256 to 647 s each on 16 vCPUs (AMD EPYC, Intel Xeon).", "r²SCAN single point, with a search for lower electronic states, in the DFT code, 6 runs (152 to 153 atoms): 1,605 to 2,119 s each on 16 vCPUs (AMD EPYC).", "PBEsol single point, with a search for lower electronic states, in the DFT code, 4 runs (152 to 153 atoms): 28 to 38 s each on one H200.", "r²SCAN relaxation, 6 runs (152 to 153 atoms): 38 to 68 s each on one H200.", "r²SCAN relaxation, in which at least one calculation stopped for want of memory: 548 s on 16 vCPUs (AMD EPYC).", "r²SCAN relaxation, 2 runs (153 atoms): 40 to 47 s each on one H100."]}